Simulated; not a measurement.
{"series": "Adsorption of Ru(EtCp)(dmpd) on metals with adsorbed O", "what_changes": "the metal, with its usual cover of O", "about": "These values are gathered from the members' own records, and the series may have further members that aren't given here. A pair of members is compared in the methods that have both. The methods disagree on it if two put it in opposite orders, each by more than any stated margin, and it's otherwise too close to tell if one is within that margin. Signs are counted likewise. A percentage is null where the mean size is within the margin. Agreement between methods doesn't show that they're right.", "quantities": [{"quantity": "adsorption energy, in eV", "methods_and_checks": ["Plane-wave PAW DFT, with one adsorbate in a periodic slab's cell. A learned potential proposed the poses, r²SCAN+rVV10 relaxed the best, and the other functionals took its lowest structure, which they relaxed again on metals and left as it was elsewhere, so another form may be lower in them. Each value is for the lowest structure found in which the adsorbate stays whole, counted from the clean slab and the free adsorbate, and is negative for binding. A member that reacted in every start, or in effect in its lowest structure, is missing. Reactions weren't searched for and no barrier was calculated, so a member with no remark on a lower product may be only metastable too. Members can also differ in their cell, as each one's coverage shows, and unlike surfaces in their slab's thickness and in how fully they're ended."], "members": [{"member": "Mo(110), with half a layer of O in threefold hollows (2×1)", "note": "0.9 per nm²; H partly bonded to the surface's Mo at 2.28 Å; its class is unchecked against measurements", "r²SCAN+rVV10": -1.28, "rev-vdW-DF2": -1.08, "vdW-DF2": -0.98}, {"member": "Ru(0001), with a quarter layer of O in hcp hollows (2×2)", "note": "1.0 per nm²; C bonded to the surface's Ru at 2.31 Å; its class is unchecked against measurements", "r²SCAN+rVV10": -1.59, "rev-vdW-DF2": -1.29, "vdW-DF2": -1.02}, {"member": "W(110), with half a layer of O in threefold hollows (2×1)", "note": "0.9 per nm²; H partly bonded to the surface's W at 2.32 Å; its class is unchecked against measurements", "r²SCAN+rVV10": -1.19, "rev-vdW-DF2": -1.0, "vdW-DF2": -0.89}], "agreement": {"margin": 0.05, "all methods": {"on_each_member's_sign": {"agree": 3, "disagree": 0}, "on_each_pair's_order": {"agree": 2, "disagree": 0, "too_close_to_tell": 1}}, "rev-vdW-DF2 against r²SCAN+rVV10": {"on_each_member's_sign": {"agree": 3, "disagree": 0}, "on_each_pair's_order": {"agree": 3, "disagree": 0}, "mean_difference": 0.23, "mean_absolute_difference_as_percent_of_the_mean_size": 17.0, "mean_absolute_difference_in_changes_between_members_as_percent_of_their_mean_size": 27.5}, "vdW-DF2 against r²SCAN+rVV10": {"on_each_member's_sign": {"agree": 3, "disagree": 0}, "on_each_pair's_order": {"agree": 2, "disagree": 0, "too_close_to_tell": 1}, "mean_difference": 0.39, "mean_absolute_difference_as_percent_of_the_mean_size": 28.8, "mean_absolute_difference_in_changes_between_members_as_percent_of_their_mean_size": 67.5}}}]}